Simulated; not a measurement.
{"series": "Ordered monolayers: R–NH₂ → RNH₂*; bare wurtzite ZnO(10-10); 2.39 molecules per nm²", "what_changes": "the tail", "about": "These values are gathered from the members' own records, and the series may have further members that aren't given here. A pair of members is compared in the methods that have both. The methods disagree on it if two put it in opposite orders, each by more than any stated margin, and it's otherwise too close to tell if one is within that margin. Signs are counted likewise. A percentage is null where the mean size is within the margin. Agreement between methods doesn't show that they're right.", "quantities": [{"quantity": "the energy of the equation, per molecule, in eV", "methods_and_checks": ["Plane-wave PAW DFT in VASP 6.6.1, at 0 K with no vibrations. rev-vdW-DF2 relaxed the structures, and r²SCAN+rVV10, optB88-vdW and BEEF-vdW are single points on those. These calculations missed our marks against measured monolayers, as their changes of work function are off by 69 to 87%, mostly too negative, and their energies are unchecked. A second, harder search of 55 random layers found a packing over 0.1 eV lower for 3 of them, by up to 0.3 eV (16%). It moved their changes of work function, which depend strongly on the packing, by about 0.14 eV (12%) on average, and by up to 1.6 eV."], "members": [{"member": "R = phenyl", "rev-vdW-DF2": -1.68, "r²SCAN+rVV10": -1.83, "optB88-vdW": -1.88, "BEEF-vdW": -1.32}, {"member": "R = 1H,1H,2H,2H-perfluorodecyl", "rev-vdW-DF2": -2.19, "r²SCAN+rVV10": -2.48, "optB88-vdW": -2.7, "BEEF-vdW": -2.01}], "agreement": {"margin": 0.1, "all methods": {"on_each_member's_sign": {"agree": 2, "disagree": 0}, "on_each_pair's_order": {"agree": 1, "disagree": 0}}, "r²SCAN+rVV10 against rev-vdW-DF2": {"on_each_member's_sign": {"agree": 2, "disagree": 0}, "on_each_pair's_order": {"agree": 1, "disagree": 0}, "mean_difference": -0.22, "mean_absolute_difference_as_percent_of_the_mean_size": 11.4, "mean_absolute_difference_in_changes_between_members_as_percent_of_their_mean_size": 27.5}, "optB88-vdW against rev-vdW-DF2": {"on_each_member's_sign": {"agree": 2, "disagree": 0}, "on_each_pair's_order": {"agree": 1, "disagree": 0}, "mean_difference": -0.355, "mean_absolute_difference_as_percent_of_the_mean_size": 18.3, "mean_absolute_difference_in_changes_between_members_as_percent_of_their_mean_size": 60.8}, "BEEF-vdW against rev-vdW-DF2": {"on_each_member's_sign": {"agree": 2, "disagree": 0}, "on_each_pair's_order": {"agree": 1, "disagree": 0}, "mean_difference": 0.27, "mean_absolute_difference_as_percent_of_the_mean_size": 14.0, "mean_absolute_difference_in_changes_between_members_as_percent_of_their_mean_size": 35.3}}}, {"quantity": "the change of work function, in eV", "methods_and_checks": ["Plane-wave PAW DFT in VASP 6.6.1, at 0 K with no vibrations. rev-vdW-DF2 relaxed the structures, and r²SCAN+rVV10, optB88-vdW and BEEF-vdW are single points on those. These calculations missed our marks against measured monolayers, as their changes of work function are off by 69 to 87%, mostly too negative, and their energies are unchecked. A second, harder search of 55 random layers found a packing over 0.1 eV lower for 3 of them, by up to 0.3 eV (16%). It moved their changes of work function, which depend strongly on the packing, by about 0.14 eV (12%) on average, and by up to 1.6 eV."], "members": [{"member": "R = phenyl", "rev-vdW-DF2": -1.56, "r²SCAN+rVV10": -1.56, "optB88-vdW": -1.57, "BEEF-vdW": -1.52}, {"member": "R = 1H,1H,2H,2H-perfluorodecyl", "rev-vdW-DF2": -1.17, "r²SCAN+rVV10": -1.15, "optB88-vdW": -1.18, "BEEF-vdW": -1.13}], "agreement": {"margin": 0.3, "all methods": {"on_each_member's_sign": {"agree": 2, "disagree": 0}, "on_each_pair's_order": {"agree": 1, "disagree": 0}}, "r²SCAN+rVV10 against rev-vdW-DF2": {"on_each_member's_sign": {"agree": 2, "disagree": 0}, "on_each_pair's_order": {"agree": 1, "disagree": 0}, "mean_difference": 0.01, "mean_absolute_difference_as_percent_of_the_mean_size": 0.7, "mean_absolute_difference_in_changes_between_members_as_percent_of_their_mean_size": 5.1}, "optB88-vdW against rev-vdW-DF2": {"on_each_member's_sign": {"agree": 2, "disagree": 0}, "on_each_pair's_order": {"agree": 1, "disagree": 0}, "mean_difference": -0.01, "mean_absolute_difference_as_percent_of_the_mean_size": 0.7, "mean_absolute_difference_in_changes_between_members_as_percent_of_their_mean_size": 0.0}, "BEEF-vdW against rev-vdW-DF2": {"on_each_member's_sign": {"agree": 2, "disagree": 0}, "on_each_pair's_order": {"agree": 1, "disagree": 0}, "mean_difference": 0.04, "mean_absolute_difference_as_percent_of_the_mean_size": 2.9, "mean_absolute_difference_in_changes_between_members_as_percent_of_their_mean_size": 0.0}}}]}